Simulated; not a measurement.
{"material": "Amm2 BaTiO₃(010) on Fddd Ag₂SeO₄(011)", "family": "junctions of semiconductors and insulators", "design": {"substrate": "Ag2SeO4", "film": "BaTiO3 Amm2", "fit": 1}, "method": "One abrupt interface between two stoichiometric slabs in vacuum, at 0 K, with the film strained to the substrate. Indices are on the axes of each space group's standard setting. Each crystal was relaxed beforehand in r²SCAN+rVV10 in VASP. The learned potential PET-MAD ranked its faces and endings, and with D3 chose the arrangement, and but for magnetic metals and some other magnets set the film's thinning and inner displacements and each slab's far face, which DFT holds as they are. r²SCAN+rVV10 in our DFT code (PAW, 480 eV, dipole correction) relaxed up to 6 Å on each side of the interface, and the same atoms of each slab alone, for up to three pairs of endings. The values are those of the pair with the highest work of separation less the cost of its two cuts, which is the potential's less what the bare slabs gain in DFT. Band edges are those of the unstrained bulk crystals in HSE06, plus any spin–orbit shift from r²SCAN in VASP, lined up by the atoms' potentials in each slab's middle, and followed to the interface along any field there.", "check_against_measurements": {"summary": "The valence offsets were compared with published measurements on 103 pairs, whatever face was measured, and the conduction offsets on 40, many of them derived from measured gaps. They were 0.91 and 0.93 eV off (root mean square). Half of the valence offsets were within 0.38 eV, but 19 missed by over 1 eV, and the worst by 3.9 eV. Sorted afterwards, those with a face that is said to be made neutral by a partly filled plane, or with a warning of a field, did no better than predicting no change, and those with a gap of over 6 eV were about 1.2 eV off. The work and the dipole are unchecked. About a fifth of the library was added after this comparison: most of its magnets, ordered alloys and semimetals, every crystal of over 24 atoms, and those with Pr, Nd or a noble gas.", "properties": {"valence offset": {"bar": "missed, with a mean error in a change of 0.92 eV, against a bar of 0.35 and 1.76 for predicting no change", "least_change_taken_as_resolved": "0.95 eV"}, "conduction offset": {"bar": "missed, with a mean error in a change of 0.70 eV, against a bar of 0.35 and 1.42 for predicting no change", "least_change_taken_as_resolved": "0.95 eV"}}}, "known_limit": "Our DFT code often warns that a k-mesh, which is shifted off Γ, lacks the crystal's symmetry. For 107 bulk crystals with that warning, the HSE06 gaps were within 0.1 eV of VASP's. Its effect on the slabs is untested.", "warnings": ["Nothing tests how far the two crystals would react in time, or whether this interface could be grown. Other faces, endings or oxygen contents can give very different values."], "caution": "Some of these results are doubtful; see the notes after them.", "substrate": {"formula": "Ag2SeO4", "space_group": "Fddd", "lattice_lengths_A": [5.957, 10.39, 12.924], "face": "(011)", "cells_in_the_ending": 1, "outer_planes_before_relaxing": "Ag₂O₂, Se₂O₂ at 1.4 Å, O₂ at 1.7 Å, Ag₂O₂ at 2.9 Å", "on_the_relaxed_bare_face": "each element's outermost atom lies at a depth of 0.0 Å for O, 0.5 Å for Ag and 1.3 Å for Se", "hse06_gap_eV": 2.03, "r2scan_rvv10_gap_without_spin_orbit_coupling_eV": 0.72, "spin_orbit_coupling_included": true, "bare_ionisation_energy_eV": 7.1, "bare_electron_affinity_eV": 5.06}, "film": {"formula": "BaTiO3", "space_group": "Amm2", "lattice_lengths_A": [3.972, 5.668, 5.683], "face": "(010)", "cells_in_the_ending": 1, "outer_planes_before_relaxing": "O, BaTiO at 1.4 Å, O₂ at 2.8 Å (the cut goes through a plane of O₂, and leaves it partly filled, with O)", "on_the_relaxed_bare_face": "each element's outermost atom lies at a depth of 0.0 Å for O, 1.0 Å for Ba and 1.2 Å for Ti", "note": "The lattice lengths are the unstrained crystal's, and the bare levels the strained film's.", "hse06_gap_eV": 3.52, "r2scan_rvv10_gap_without_spin_orbit_coupling_eV": 2.44, "spin_orbit_coupling_included": true, "bare_ionisation_energy_eV": 6.87, "bare_electron_affinity_eV": 3.35}, "fit": "2 cells of BaTiO₃(010) on 1 of Ag₂SeO₄(011), with [001] along [100], in 49.4 Å² and 154 atoms; the film is strained by +4.8% and +4.4% in the plane and −1.4% along its normal", "values": {"valence_offset_eV": 0.19, "conduction_offset_eV": 1.67, "work_of_separation_J_per_m2": 1.26, "shortest_distance_across_A": 2.3, "interface_dipole_eV": -0.04, "alignment": "staggered (type II), with the lower conduction edge in Ag₂SeO₄ and the higher valence edge in BaTiO₃"}, "standard_errors": {}, "definitions": {"valence_offset_eV": "The film's valence edge less the substrate's.", "conduction_offset_eV": "The film's conduction edge less the substrate's.", "work_of_separation_J_per_m2": "The energy to part the interface into two relaxed slabs, with the film still strained.", "shortest_distance_across_A": "The shortest distance between an atom of the substrate and one of the film.", "interface_dipole_eV": "How far joining raises the film's levels against the substrate's, from where a common vacuum level puts them."}, "search": ["the learned potential PET-MAD, with D3's dispersion, relaxed 32 placings, and has a work of separation of 1.34 J/m² for this one", "Ag₂SeO₄ ends, before relaxing and in one cell of its face, in Ag₂O₂, Se₂O₂ at 1.4 Å, O₂ at 1.7 Å, Ag₂O₂ at 2.9 Å", "BaTiO₃ ends, before relaxing and in one cell of its face, in O, BaTiO at 1.4 Å, O₂ at 2.8 Å (the cut goes through a plane of O₂, and leaves it partly filled, with O)"], "other_endings": [], "bonding": "shortest distance across 2.30 Å (O–Ag, the film's atom first); contacts within 1.17 times their covalent radii and 0.7 Å of both atoms' shortest: O–Ag 8.1 per nm² at 2.30–2.46 Å, Ti–O 4.0 per nm² at 2.33–2.47 Å, Ba–O 10.1 per nm² at 2.78–2.95 Å, Ti–Ag 2.0 per nm² at 3.07 Å", "structure": {"cell_A": [[5.957, 0.0, 0.0], [0.0, 8.291, 0.0], [0.0, 0.0, 56.0]], "symbols": "Ag Ag O O O O Se Se O O O O Ag Ag Ag Ag O O O O Se Se O O O O Ag Ag Ag Ag O O O O Se Se O O O O Ag Ag Ag Ag O O O O Se Se O O O O Ag Ag Ag Ag O O O O Se Se O O O O Ag Ag Ag Ag O O O O Se Se O O O O Ag Ag O Ba Ti O O O Ba Ti O O O Ba Ti O O O Ba Ti O O O Ba Ti O O O Ba Ti O O O Ba Ti O O O Ba Ti O O O Ba Ti O O O Ba Ti O O O Ba Ti O O O Ba Ti O O O Ba Ti O O O Ba Ti O O", "substrate_atoms": 84, "positions_from_the_learned_potential_A": [[4.48, 4.5, 7.13], [2.94, 0.35, 7.12], [0.47, 3.71, 6.61], [0.99, 7.86, 6.61], [4.94, 1.06, 7.69], [2.48, 5.21, 7.68], [1.5, 3.87, 7.89], [5.93, 8.02, 7.89], [2.47, 2.54, 8.04], [4.96, 6.69, 8.06], [0.83, 8.18, 9.31], [0.65, 4.03, 9.31], [2.88, 6.81, 9.41], [4.54, 2.66, 9.41], [1.51, 1.82, 10.47], [5.94, 5.96, 10.48], [3.53, 0.47, 10.62], [3.92, 4.62, 10.62], [2.04, 6.1, 11.81], [5.4, 1.95, 11.81], [4.47, 0.58, 11.99], [2.98, 4.73, 11.99], [5.4, 7.51, 12.16], [2.04, 3.36, 12.16], [3.91, 4.85, 13.36], [3.53, 0.71, 13.36], [5.96, 3.54, 13.46], [1.49, 7.69, 13.46], [4.47, 6.81, 14.56], [2.98, 2.66, 14.56], [0.55, 5.5, 14.66], [0.94, 1.35, 14.66], [5.02, 2.84, 15.86], [2.43, 6.99, 15.86], [1.49, 5.62, 16.04], [0.0, 1.47, 16.04], [2.43, 4.25, 16.21], [5.02, 0.11, 16.21], [0.94, 1.6, 17.41], [0.55, 5.74, 17.41], [2.98, 0.29, 17.51], [4.47, 4.43, 17.51], [1.49, 3.55, 18.61], [0.0, 7.7, 18.61], [3.53, 2.24, 18.71], [3.91, 6.39, 18.71], [2.04, 7.88, 19.91], [5.4, 3.73, 19.91], [4.47, 2.36, 20.08], [2.98, 6.51, 20.08], [5.4, 1.0, 20.26], [2.04, 5.14, 20.26], [3.91, 6.63, 21.46], [3.53, 2.49, 21.46], [5.96, 5.32, 21.56], [1.49, 1.18, 21.56], [4.47, 0.3, 22.66], [2.98, 4.44, 22.66], [0.55, 7.28, 22.76], [0.94, 3.13, 22.76], [5.02, 4.62, 23.96], [2.43, 0.48, 23.96], [1.49, 7.4, 24.13], [0.0, 3.26, 24.13], [2.43, 6.03, 24.31], [5.02, 1.89, 24.31], [0.95, 3.3, 25.5], [0.54, 7.49, 25.5], [3.13, 2.03, 25.69], [4.4, 6.19, 25.71], [1.46, 5.33, 26.54], [0.09, 1.31, 26.69], [2.74, 3.6, 27.54], [4.84, 7.86, 27.66], [2.42, 0.75, 27.63], [5.07, 4.91, 27.68], [4.09, 3.84, 28.46], [3.37, 7.95, 28.41], [4.86, 2.38, 28.6], [2.72, 6.44, 28.29], [3.54, 0.03, 30.03], [3.68, 4.29, 30.01], [0.49, 6.44, 28.91], [1.33, 2.27, 29.14], [0.56, 0.08, 49.39], [5.08, 2.1, 48.34], [1.8, 8.26, 48.19], [2.19, 2.25, 48.23], [0.7, 0.1, 46.75], [3.79, 0.12, 46.96], [2.08, 2.09, 45.45], [4.94, 8.24, 45.52], [5.11, 2.26, 45.51], [3.71, 0.11, 44.1], [0.73, 0.11, 44.07], [5.04, 2.09, 42.69], [1.96, 8.23, 42.69], [2.15, 2.25, 42.69], [0.73, 0.11, 41.31], [3.71, 0.11, 41.27], [2.06, 2.09, 39.89], [4.94, 8.23, 39.89], [5.13, 2.25, 39.89], [3.71, 0.11, 38.51], [0.73, 0.11, 38.48], [5.04, 2.09, 37.1], [1.96, 8.23, 37.1], [2.15, 2.25, 37.1], [0.72, 0.09, 35.76], [3.68, 0.11, 35.67], [2.02, 2.09, 34.28], [4.91, 8.25, 34.27], [5.09, 2.23, 34.3], [3.69, 0.11, 32.89], [0.64, 0.1, 32.96], [4.95, 2.06, 31.43], [1.84, 8.19, 31.54], [2.07, 2.27, 31.54], [0.66, 0.04, 30.24], [0.56, 4.23, 49.39], [5.08, 6.25, 48.34], [1.8, 4.12, 48.19], [2.19, 6.39, 48.23], [0.7, 4.24, 46.75], [3.79, 4.26, 46.96], [2.08, 6.24, 45.45], [4.94, 4.09, 45.52], [5.11, 6.4, 45.51], [3.71, 4.25, 44.1], [0.73, 4.25, 44.07], [5.04, 6.24, 42.69], [1.96, 4.09, 42.69], [2.15, 6.4, 42.69], [0.73, 4.25, 41.31], [3.71, 4.25, 41.27], [2.06, 6.24, 39.89], [4.94, 4.09, 39.89], [5.13, 6.4, 39.89], [3.71, 4.25, 38.51], [0.73, 4.25, 38.48], [5.04, 6.24, 37.1], [1.96, 4.09, 37.1], [2.15, 6.4, 37.1], [0.72, 4.24, 35.75], [3.69, 4.25, 35.68], [2.02, 6.23, 34.33], [4.91, 4.07, 34.27], [5.08, 6.41, 34.3], [3.69, 4.22, 32.91], [0.62, 4.25, 32.94], [4.91, 6.23, 31.54], [1.82, 4.16, 31.52], [2.11, 6.35, 31.65], [0.68, 4.37, 30.21]], "relaxed_positions_A": [[4.48, 4.5, 7.13], [2.94, 0.35, 7.12], [0.47, 3.71, 6.61], [0.99, 7.86, 6.61], [4.94, 1.06, 7.69], [2.48, 5.21, 7.68], [1.5, 3.87, 7.89], [5.93, 8.02, 7.89], [2.47, 2.54, 8.04], [4.96, 6.69, 8.06], [0.83, 8.18, 9.31], [0.65, 4.03, 9.31], [2.88, 6.81, 9.41], [4.54, 2.66, 9.41], [1.51, 1.82, 10.47], [5.94, 5.96, 10.48], [3.53, 0.47, 10.62], [3.92, 4.62, 10.62], [2.04, 6.1, 11.81], [5.4, 1.95, 11.81], [4.47, 0.58, 11.99], [2.98, 4.73, 11.99], [5.4, 7.51, 12.16], [2.04, 3.36, 12.16], [3.91, 4.85, 13.36], [3.53, 0.71, 13.36], [5.96, 3.54, 13.46], [1.49, 7.69, 13.46], [4.47, 6.81, 14.56], [2.98, 2.66, 14.56], [0.55, 5.5, 14.66], [0.94, 1.35, 14.66], [5.02, 2.84, 15.86], [2.43, 6.99, 15.86], [1.49, 5.62, 16.04], [0.0, 1.47, 16.04], [2.43, 4.25, 16.21], [5.02, 0.11, 16.21], [0.94, 1.6, 17.41], [0.55, 5.74, 17.41], [2.98, 0.29, 17.51], [4.47, 4.43, 17.51], [1.49, 3.55, 18.61], [0.0, 7.7, 18.61], [3.53, 2.24, 18.71], [3.91, 6.39, 18.71], [2.04, 7.88, 19.91], [5.4, 3.73, 19.91], [4.47, 2.36, 20.08], [2.98, 6.51, 20.08], [5.4, 1.0, 20.26], [2.04, 5.14, 20.26], [3.91, 6.63, 21.46], [3.53, 2.49, 21.46], [5.96, 5.32, 21.56], [1.49, 1.18, 21.56], [4.47, 0.3, 22.66], [2.98, 4.44, 22.66], [0.55, 7.28, 22.76], [0.94, 3.13, 22.76], [5.02, 4.62, 23.96], [2.43, 0.48, 23.96], [1.49, 7.4, 24.13], [0.0, 3.26, 24.13], [2.43, 6.03, 24.31], [5.02, 1.89, 24.31], [0.96, 3.3, 25.48], [0.53, 7.5, 25.48], [3.18, 2.04, 25.73], [4.37, 6.2, 25.76], [1.43, 5.32, 26.57], [0.14, 1.32, 26.74], [2.8, 3.61, 27.49], [4.84, 7.86, 27.61], [2.43, 0.77, 27.6], [5.13, 4.92, 27.65], [4.14, 3.85, 28.44], [3.38, 7.95, 28.37], [4.91, 2.38, 28.58], [2.72, 6.45, 28.22], [3.55, 0.01, 29.99], [3.7, 4.3, 29.96], [0.51, 6.45, 28.96], [1.4, 2.29, 29.17], [0.47, 0.09, 49.38], [4.99, 2.11, 48.34], [1.71, 8.27, 48.18], [2.1, 2.25, 48.22], [0.61, 0.1, 46.75], [3.7, 0.12, 46.96], [1.99, 2.1, 45.44], [4.85, 8.24, 45.51], [5.02, 2.26, 45.51], [3.62, 0.11, 44.1], [0.64, 0.11, 44.06], [4.95, 2.1, 42.68], [1.87, 8.24, 42.68], [2.06, 2.26, 42.68], [0.64, 0.11, 41.3], [3.62, 0.11, 41.26], [1.97, 2.1, 39.88], [4.85, 8.24, 39.88], [5.04, 2.26, 39.88], [3.62, 0.11, 38.51], [0.64, 0.11, 38.47], [4.95, 2.1, 37.09], [1.87, 8.24, 37.09], [2.06, 2.26, 37.09], [0.63, 0.1, 35.73], [3.6, 0.12, 35.64], [1.97, 2.1, 34.28], [4.86, 8.26, 34.28], [5.04, 2.23, 34.28], [3.65, 0.12, 32.85], [0.61, 0.1, 32.93], [4.94, 2.07, 31.42], [1.84, 8.19, 31.56], [2.06, 2.3, 31.54], [0.69, 0.07, 30.21], [0.47, 4.24, 49.38], [4.99, 6.26, 48.34], [1.71, 4.12, 48.18], [2.1, 6.4, 48.22], [0.61, 4.25, 46.75], [3.7, 4.27, 46.96], [1.99, 6.24, 45.44], [4.85, 4.1, 45.51], [5.02, 6.41, 45.51], [3.62, 4.26, 44.1], [0.64, 4.26, 44.06], [4.95, 6.24, 42.68], [1.87, 4.09, 42.68], [2.06, 6.4, 42.68], [0.64, 4.26, 41.3], [3.62, 4.26, 41.26], [1.97, 6.24, 39.88], [4.85, 4.09, 39.88], [5.04, 6.4, 39.88], [3.62, 4.26, 38.51], [0.64, 4.26, 38.47], [4.95, 6.24, 37.09], [1.87, 4.09, 37.09], [2.06, 6.4, 37.09], [0.63, 4.24, 35.73], [3.61, 4.24, 35.65], [1.96, 6.24, 34.34], [4.86, 4.07, 34.27], [5.02, 6.42, 34.28], [3.65, 4.24, 32.88], [0.58, 4.26, 32.93], [4.9, 6.24, 31.56], [1.81, 4.18, 31.55], [2.09, 6.35, 31.65], [0.68, 4.39, 30.2]], "largest_force_eV_per_A": 0.022}, "notes_on_the_results": {"warnings": ["In the slab of BaTiO₃, the elements' potentials have shifted from the bulk's by amounts that differ by 0.75 eV, and their mean places its edges.", "BaTiO₃'s bare levels, and so the dipole, are those of its partly filled plane, and may be far from a real surface's. So may the line-up, where the crystals hardly bond.", "The joined cell has rearranged, moving an atom of O in Ag₂SeO₄ by 1.3 Å, and another search could end elsewhere."]}, "run_times": ["structure search with the learned potential PET-MAD and D3 (154 atoms): 321 s on 16 vCPUs (Intel Xeon).", "r²SCAN+rVV10 potentials and edges of a bulk crystal in our DFT code, 2 runs (5 to 14 atoms): 7 to 17 s each on 16 vCPUs (AMD EPYC, Intel Xeon).", "HSE06 band edges of a bulk crystal in our DFT code, 2 runs (5 to 14 atoms): 19 to 20 s each on 16 vCPUs (AMD EPYC, Intel Xeon).", "r²SCAN+rVV10 relaxation of a slab in our DFT code, 3 runs (70 to 154 atoms): 73 to 941 s each on 16 vCPUs (AMD EPYC).", "r²SCAN+rVV10 single point of a slab in our DFT code, 3 runs (70 to 154 atoms): 58 to 467 s each on 16 vCPUs (AMD EPYC)."]}